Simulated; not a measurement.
{"series": "Ordered monolayers: R = 12,12,12-trifluorododecyl; bare Au(111); 3.92 molecules per nm²", "what_changes": "the head", "about": "These values are gathered from the members' own records, and the series may have further members that aren't given here. A pair of members is compared in the methods that have both. The methods disagree on it if two put it in opposite orders, each by more than any stated margin, and it's otherwise too close to tell if one is within that margin. Signs are counted likewise. A percentage is null where the mean size is within the margin. Agreement between methods doesn't show that they're right.", "quantities": [{"quantity": "the energy of the equation, per molecule, in eV", "methods_and_checks": ["Plane-wave PAW DFT in VASP 6.6.1, at 0 K with no vibrations. rev-vdW-DF2 relaxed the structures, and r²SCAN+rVV10, optB88-vdW and BEEF-vdW are single points on those. These calculations missed our marks against measured monolayers, as their changes of work function are off by 69 to 87%, mostly too negative, and their energies are unchecked. A second, harder search of 55 random layers found a packing over 0.1 eV lower for 3 of them, by up to 0.3 eV (16%). It moved their changes of work function, which depend strongly on the packing, by about 0.14 eV (12%) on average, and by up to 1.6 eV."], "members": [{"member": "R–COOH → RCOO* + ½ H₂", "rev-vdW-DF2": -0.65, "r²SCAN+rVV10": -0.75, "optB88-vdW": -1.15, "BEEF-vdW": -0.31}, {"member": "R–PO(OH)₂ → RPO₃H* + ½ H₂", "rev-vdW-DF2": -1.37, "r²SCAN+rVV10": -1.55, "optB88-vdW": -1.91, "BEEF-vdW": -0.81}], "agreement": {"margin": 0.1, "all methods": {"on_each_member's_sign": {"agree": 2, "disagree": 0}, "on_each_pair's_order": {"agree": 1, "disagree": 0}}, "r²SCAN+rVV10 against rev-vdW-DF2": {"on_each_member's_sign": {"agree": 2, "disagree": 0}, "on_each_pair's_order": {"agree": 1, "disagree": 0}, "mean_difference": -0.14, "mean_absolute_difference_as_percent_of_the_mean_size": 13.9, "mean_absolute_difference_in_changes_between_members_as_percent_of_their_mean_size": 11.1}, "optB88-vdW against rev-vdW-DF2": {"on_each_member's_sign": {"agree": 2, "disagree": 0}, "on_each_pair's_order": {"agree": 1, "disagree": 0}, "mean_difference": -0.52, "mean_absolute_difference_as_percent_of_the_mean_size": 51.5, "mean_absolute_difference_in_changes_between_members_as_percent_of_their_mean_size": 5.6}, "BEEF-vdW against rev-vdW-DF2": {"on_each_member's_sign": {"agree": 2, "disagree": 0}, "on_each_pair's_order": {"agree": 1, "disagree": 0}, "mean_difference": 0.45, "mean_absolute_difference_as_percent_of_the_mean_size": 44.6, "mean_absolute_difference_in_changes_between_members_as_percent_of_their_mean_size": 30.6}}}, {"quantity": "the change of work function, in eV", "methods_and_checks": ["Plane-wave PAW DFT in VASP 6.6.1, at 0 K with no vibrations. rev-vdW-DF2 relaxed the structures, and r²SCAN+rVV10, optB88-vdW and BEEF-vdW are single points on those. These calculations missed our marks against measured monolayers, as their changes of work function are off by 69 to 87%, mostly too negative, and their energies are unchecked. A second, harder search of 55 random layers found a packing over 0.1 eV lower for 3 of them, by up to 0.3 eV (16%). It moved their changes of work function, which depend strongly on the packing, by about 0.14 eV (12%) on average, and by up to 1.6 eV."], "members": [{"member": "R–COOH → RCOO* + ½ H₂", "rev-vdW-DF2": 0.5, "r²SCAN+rVV10": 0.63, "optB88-vdW": 0.54, "BEEF-vdW": 0.75}, {"member": "R–PO(OH)₂ → RPO₃H* + ½ H₂", "rev-vdW-DF2": 0.49, "r²SCAN+rVV10": 0.65, "optB88-vdW": 0.53, "BEEF-vdW": 0.72}], "agreement": {"margin": 0.3, "all methods": {"on_each_member's_sign": {"agree": 2, "disagree": 0}, "on_each_pair's_order": {"agree": 0, "disagree": 0, "too_close_to_tell": 1}}, "r²SCAN+rVV10 against rev-vdW-DF2": {"on_each_member's_sign": {"agree": 2, "disagree": 0}, "on_each_pair's_order": {"agree": 0, "disagree": 0, "too_close_to_tell": 1}, "mean_difference": 0.145, "mean_absolute_difference_as_percent_of_the_mean_size": 29.3, "mean_absolute_difference_in_changes_between_members_as_percent_of_their_mean_size": null}, "optB88-vdW against rev-vdW-DF2": {"on_each_member's_sign": {"agree": 2, "disagree": 0}, "on_each_pair's_order": {"agree": 0, "disagree": 0, "too_close_to_tell": 1}, "mean_difference": 0.04, "mean_absolute_difference_as_percent_of_the_mean_size": 8.1, "mean_absolute_difference_in_changes_between_members_as_percent_of_their_mean_size": null}, "BEEF-vdW against rev-vdW-DF2": {"on_each_member's_sign": {"agree": 2, "disagree": 0}, "on_each_pair's_order": {"agree": 0, "disagree": 0, "too_close_to_tell": 1}, "mean_difference": 0.24, "mean_absolute_difference_as_percent_of_the_mean_size": 48.5, "mean_absolute_difference_in_changes_between_members_as_percent_of_their_mean_size": null}}}]}